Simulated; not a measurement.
{"formula": "YIr4Ga6", "space_group": "P-6m2", "property": "orbital make-up of the electronic states", "method": {"name": "r²SCAN, with Löwdin's projections of the states", "program": "our DFT code", "known_error": "In our tests on 61 crystals, our DFT code and VASP agreed within 0.05 eV on a centre and 1 point on a share nine times in ten, but another choice of orbitals often changes a share by 10 to 60% of itself, and typically moves a centre by 0.1 eV, or by 0.3 for an early metal's d and 0.7 for a metal's p."}, "notes": ["Our DFT code projects the states on free atoms' orbitals, made orthogonal by Löwdin's method, and our own script averages over energy, so counts and shares are approximate.", "A shell's centre is the mean energy of the middle 80% of its filled states, over all its element's atoms, and its marks are the means around their 10% and 90% points. Its count includes its share of the bonds, so a formally empty shell has one too.", "Energies are from the Fermi level, and states are counted down to −12 eV, or −17 for Y 4d, Ga 4s and Ga 4p. A shell may have gaps between its marks, so its centre is a mean and needn't be a level. Weight in a distant band can pull a mark far out, and the centre too.", "Densities of states are of both spins, and are converged to about 5%, except beside narrow peaks and in dips. Those at the Fermi level are averaged over about 0.1 eV, so beside a steep edge they take in its tail.", "The rest of the states lies in shells that aren't named, such as most elements' outer s, or in no orbital, as between the atoms. Most metals' empty p shells aren't projected on, so their neighbours' counts and shares take in part of that weight.", "The d shell of Y is wide enough to take in part of the neighbours' states, so its weight in the filled states and at the Fermi level can be too high.", "These states are calculated without spin–orbit coupling, which would split Ir 5d."], "values": {"filled_shells": {"Y 4d": {"electrons_per_atom": 1.9, "centre_eV": -2.78, "lower_mark_eV": -7.0, "upper_mark_eV": -0.5}, "Ir 5d": {"electrons_per_atom": 8.1, "centre_eV": -2.85, "lower_mark_eV": -5.3, "upper_mark_eV": -1.3}, "Ga 4s": {"electrons_per_atom": 1.1, "centre_eV": -7.01, "lower_mark_eV": -10.0, "upper_mark_eV": -2.6}, "Ga 4p": {"electrons_per_atom": 2.0, "centre_eV": -4.17, "lower_mark_eV": -8.6, "upper_mark_eV": -0.9}}, "states_at_the_fermi_level_per_eV_per_atom": 0.41, "mean_states_per_eV_per_atom_in_ranges_from_the_fermi_level": {"−1.5 to 0 eV": 0.47, "−0.3 to 0 eV": 0.36, "0 to 0.3 eV": 0.4, "0 to 1.5 eV": 0.35}, "shares_at_the_fermi_level_percent": {"Ga 4p": 38, "Ir 5d": 36, "Y 4d": 13, "Ga 4s": 6, "the rest": 7}, "states_at_the_fermi_level_per_eV_per_atom_of_its_element": {"Y 4d": 0.58, "Ir 5d": 0.4, "Ga 4s": 0.047, "Ga 4p": 0.28}}, "structure": {"cell": {"a": 7.353, "c": 3.843}, "sites": [["Y", "1a", 0, 0, 0], ["Ir", "1c", "1/3", "2/3", 0], ["Ir", "3k", 0.7977, 0.2023, 0.5], ["Ga", "3j", 0.5323, 0.4677, 0], ["Ga", "3k", 0.1926, 0.8074, 0.5]], "relaxed_in": "r²SCAN", "starting_structure": "a guess, made by putting other elements into a known structure and scaling its cell"}, "ground_state": {"method": "r²SCAN", "program": "our DFT code", "energy_above_hull_meV_per_atom": 43, "magnetic_order": "none"}, "notes_on_the_results": {"notes": ["Within 1.5 eV of the Fermi level the density of states, per eV and atom and averaged over about 0.1 eV, is highest (0.84) at −1.25 eV. Within 1.5 eV of the Fermi level it is lowest (0.20) at the upper end of that range."]}, "run_times": {"this_property": ["Our DFT code, r²SCAN single point with density of states (11 atoms, 324 k-points, 2,057-point k-mesh for the density of states): 31 s on 16 vCPUs (AMD EPYC)."]}}